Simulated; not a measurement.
{"series": "Adsorption of light diatomic gases on Si₀.₅Ge₀.₅(100), with OH on each dimer's Si and H on its Ge, on alternate sides of the row", "what_changes": "the molecule", "about": "These values are gathered from the members' own records, and the series may have further members that aren't given here. A pair of members is compared in the methods that have both. The methods disagree on it if two put it in opposite orders, each by more than any stated margin, and it's otherwise too close to tell if one is within that margin. Signs are counted likewise. A percentage is null where the mean size is within the margin. Agreement between methods doesn't show that they're right.", "quantities": [{"quantity": "adsorption energy, in eV", "methods_and_checks": ["Plane-wave PAW DFT, with one adsorbate in a periodic slab's cell. A learned potential proposed the poses, r²SCAN+rVV10 relaxed the best, and the other functionals took its lowest structure, which they relaxed again on metals and left as it was elsewhere, so another form may be lower in them. Each value is for the lowest structure found in which the adsorbate stays whole, counted from the clean slab and the free adsorbate, and is negative for binding. A member that reacted in every start, or in effect in its lowest structure, is missing. Reactions weren't searched for and no barrier was calculated, so a member with no remark on a lower product may be only metastable too. Members can also differ in their cell, as each one's coverage shows, and unlike surfaces in their slab's thickness and in how fully they're ended."], "members": [{"member": "H2", "note": "0.8 per nm²; no bond to the surface; its class is unchecked against measurements", "r²SCAN+rVV10": -0.07, "rev-vdW-DF2": -0.07, "RPBE-D3": -0.09, "HSE06-D3": -0.1, "ωB97M-V": -0.1}, {"member": "N2", "note": "0.8 per nm²; hydrogen-bonded; its class is unchecked against measurements", "r²SCAN+rVV10": -0.15, "rev-vdW-DF2": -0.15, "RPBE-D3": -0.14, "HSE06-D3": -0.17, "ωB97M-V": -0.15}, {"member": "CO", "note": "0.8 per nm²; no bond to the surface; the search also met a lower product of a reaction, at -0.44 eV in r²SCAN+rVV10; its class is unchecked against measurements", "r²SCAN+rVV10": -0.22, "rev-vdW-DF2": -0.22, "RPBE-D3": -0.21, "HSE06-D3": -0.25, "ωB97M-V": -0.21}, {"member": "NO", "note": "0.8 per nm²; no bond to the surface, reaching below the outermost atoms; the search also met a lower product of a reaction, at -1.52 eV in r²SCAN+rVV10; its class is unchecked against measurements", "r²SCAN+rVV10": -0.26, "rev-vdW-DF2": -0.27, "RPBE-D3": -0.18, "HSE06-D3": -0.11, "ωB97M-V": -0.07}, {"member": "O2", "note": "0.8 per nm²; O bonded to the surface's Si at 1.69 Å, with 1 Ge–Si bond of the slab opened, reaching below the outermost atoms; on a denser k-mesh than usual; this state may have a partly filled band, so its energy may depend more than usual on the coverage; the search also met a lower product of a reaction, at -2.44 eV in r²SCAN+rVV10; its class is unchecked against measurements; its own record has a doubt", "r²SCAN+rVV10": -0.54, "rev-vdW-DF2": -0.8, "RPBE-D3": -0.36}], "agreement": {"margin": 0.05, "all methods": {"on_each_member's_sign": {"agree": 5, "disagree": 0}, "on_each_pair's_order": {"agree": 6, "disagree": 1, "too_close_to_tell": 3}}, "rev-vdW-DF2 against r²SCAN+rVV10": {"on_each_member's_sign": {"agree": 5, "disagree": 0}, "on_each_pair's_order": {"agree": 9, "disagree": 0, "too_close_to_tell": 1}, "mean_difference": -0.054, "mean_absolute_difference_as_percent_of_the_mean_size": 21.8, "mean_absolute_difference_in_changes_between_members_as_percent_of_their_mean_size": 50.5}, "RPBE-D3 against r²SCAN+rVV10": {"on_each_member's_sign": {"agree": 5, "disagree": 0}, "on_each_pair's_order": {"agree": 7, "disagree": 0, "too_close_to_tell": 3}, "mean_difference": 0.052, "mean_absolute_difference_as_percent_of_the_mean_size": 24.2, "mean_absolute_difference_in_changes_between_members_as_percent_of_their_mean_size": 44.8}, "HSE06-D3 against r²SCAN+rVV10": {"on_each_member's_sign": {"agree": 4, "disagree": 0}, "on_each_pair's_order": {"agree": 3, "disagree": 1, "too_close_to_tell": 2}, "mean_difference": 0.0175, "mean_absolute_difference_as_percent_of_the_mean_size": 32.9, "mean_absolute_difference_in_changes_between_members_as_percent_of_their_mean_size": 85.9}, "ωB97M-V against r²SCAN+rVV10": {"on_each_member's_sign": {"agree": 4, "disagree": 0}, "on_each_pair's_order": {"agree": 2, "disagree": 1, "too_close_to_tell": 3}, "mean_difference": 0.0425, "mean_absolute_difference_as_percent_of_the_mean_size": 32.9, "mean_absolute_difference_in_changes_between_members_as_percent_of_their_mean_size": 104.7}}}]}